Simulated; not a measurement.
{"formula": "ScMg12", "space_group": "I4/mmm", "property": "Bader charges", "method": {"name": "r²SCAN, with Bader's analysis of the density", "program": "our DFT code", "known_error": "In our tests on over 100 crystals, our DFT code's and VASP's mean charges of an element differed by 0.01 e in the median, and by about 0.3 e at most, in perchlorates, where our DFT code's match a calculation with all the electrons."}, "notes": ["Sites are numbered by element in the order of the structure's list, and are given only where an element's atoms differ by 0.05 e or more.", "A Bader charge is not an oxidation state: in a salt it's usually smaller, and in an alloy it also counts how the atoms share the space.", "Our own script averages the atoms' charges, and gives any maximum of the density on a bond between two like atoms of a non-metal or metalloid to those atoms.", "Electrons between the atoms, as in an electride, count as an atom's unless the density has a maximum there."], "values": {"mean_charges_e": {"Sc": 1.21, "Mg": 0.7}, "charges_of_unlike_sites_e": {"Mg1": 0.78, "Mg2": 0.59, "Mg3": 0.72}, "mean_basin_volumes_Å3": {"Sc": 19.8, "Mg": 15.7}, "electrons_outside_the_atoms_per_formula_unit": 9.57}, "structure": {"cell": {"a": 10.18, "c": 5.806}, "sites": [["Sc", "2a", 0, 0, 0], ["Mg", "8f", 0.25, 0.25, 0.25], ["Mg", "8i", 0.3496, 0, 0], ["Mg", "8j", 0.2916, 0.5, 0]], "relaxed_in": "r²SCAN", "starting_structure": "a guess, made by putting other elements into another crystal's structure, and relaxing or resizing it with learned potentials"}, "ground_state": {"method": "r²SCAN", "program": "our DFT code", "energy_above_hull_meV_per_atom": 56, "magnetic_order": "none"}, "notes_on_the_results": {"notes": ["The density has maxima away from the nuclei, whose 9.57 electrons per formula unit belong to no atom.", "The basins leave out 31% of the cell, where the density is under 0.001 electrons per bohr³ or belongs to no atom."]}, "run_times": {"this_property": ["Our DFT code, r²SCAN single point with Bader charges (13 atoms, 320 k-points): 65 s on 4 vCPUs (AMD EPYC)."]}}